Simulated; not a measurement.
{"property": "binding of a point defect to a dislocation", "host": "Au", "host_structure": "fcc", "dislocation": "1/2⟨110⟩ 60° dislocation", "burgers_vector": "1/2⟨110⟩, 2.89 Å long", "line": "⟨110⟩", "glide_plane": "{111}", "defect": "Zr in place of Au", "series": ["Substitutes for Au, and its vacancy, at the 1/2⟨110⟩ 60° dislocation in Au, by defect", "Zr in place of Au at the dislocations of Au, by dislocation", "Substitutional Zr at the 1/2⟨110⟩ 60° dislocation in fcc elements, by host"], "definition": "The defect's energy in the perfect crystal less that at its best place found at the core, each over the same cell without it, so that a positive value means attraction. The defect is defined by the atoms added and removed, and may take any shape.", "cell": "A periodic cell of 630 atoms, 8.7 Å long along the line, has two straight dislocations of opposite sign. Each lies 22 Å from the nearest other, and the cell was strained to cancel its mean normal stresses across the line, which leaves shear stresses of up to 0.6 GPa. Like dislocations repeat every 44 Å on a glide plane, which makes a split or spread core narrower than a lone one. One dislocation takes the defect.", "method": "Plane-wave PAW DFT in our DFT code, at 0 K, with no vibrations or spin–orbit coupling. Every run has a cutoff of 330 eV (the middle of its fade, and below the program's default for many elements), with our DFT code's larger frozen core for Au, and Gaussian smearing of 0.25 eV. PBEsol relaxed the structures, at its own lattice. The values in r²SCAN and RPBE are single points on those, scaled to each one's own volume. Each supercell's energy follows our DFT code's search for lower electronic states, magnetic ones included. The reference is a perfect supercell of 243 atoms with the same length along the line. Forces are under 0.02 eV/Å, with the atoms over 12 Å across the line from the defect held, on a 1×1×2 k-mesh that is shifted by a quarter step. Half-shifted meshes of 2×2×7 and 3×3×7 in the two cells, run from the same moments with no new search, change PBEsol's binding by -0.06 eV, which is added to each method's value. They also decide between places within 0.08 eV.", "search": "At the core the learned potential PET-MAD made 41 relaxations, from unlike sites and from random leaps. DFT relaxed 6 structures: the lowest of those and some sites picked for their strain or bonding. The perfect crystal was searched likewise, with 1 in DFT.", "known_errors": "This kind of calculation narrowly missed its check against measurements. r²SCAN gave 9 of 13 bindings within a factor of 1.5 (median error 18%), while H in Al, N in Fe, O in Ta and Ag in Al were 36 to 70% too weak. Differences between like cases had 13 of 16 signs right, but a median error of 53%, where 50% was allowed. That covers only the hosts Al, Fe, Ni, Cu, Ag, Ta and W. In a test with embedded-atom potentials, this cell bound a vacancy 15% more strongly in Al and 26% more strongly in Cu than a cell over twice as wide. In 5 DFT repeats, a line at least half as long again changed the binding by 0.015 eV (3%) on average. In 11 random cases, a search twice as wide and from another seed changed none by over 0.03 eV (3%). On nine bindings in Al, Cu, Mo and W, eight of them in smaller cells, r²SCAN in VASP differed by 0.012 eV (2%) on average, and by at most 0.035 eV (9%). On 27 in Al, Nb and Ta it differed by 0.029 eV (4%) on average, and most for Fe, whose moments differed too: by 0.12 eV (14%) in Ta, and by 0.23 eV in Nb, where our DFT code found no binding. In 58 tests of r²SCAN, PBEsol and RPBE on small cells, these settings gave forces within 0.5% of those at 600 eV with the default cores.", "binding_energy_eV": {"PBEsol": 0.03, "r²SCAN": 0.0, "RPBE": -0.04}, "agreement": "At least one is within 0.03 eV of zero, so the sign is unsure. They span 0.07 eV, or 300% of their mean size.", "by_place": {"about": "PBEsol's binding at each unlike place that it relaxed, on the relaxations' mesh, plus the finer meshes' change of the best place's binding. So the other rows can be 0.1 eV off.", "columns": ["x from the core's middle (Å)", "y", "the clean site's volume (% over the crystal's)", "nearest atoms", "binding (eV)"], "rows": [[-3.3, 2.1, 4.7, "13 Au at 2.81–3.44 Å", 0.03], [2.0, 2.1, 3.0, "12 Au at 2.84–2.99 Å", 0.04], [-0.6, 2.1, 3.7, "12 Au at 2.83–2.99 Å", 0.03], [-15.5, 0.1, -0.1, "12 Au at 2.85–2.93 Å", -0.02, "between the dislocations"], [-5.8, -0.2, -1.2, "12 Au at 2.78–3.32 Å", -0.15], [-3.5, -0.3, -1.3, "12 Au at 2.79–3.36 Å", -0.17]]}, "structures_in_PBEsol": {"about": "Of the main states. Atoms are given in Å from the guest, with z along the line, and at the core y normal to {111}. The crystal's nearest neighbours are 2.89 Å apart. A Löwdin charge depends on its basis, and suits only a comparison of the two places.", "clean_core": {"atoms_unlike_the_crystal's_by_common_neighbour_analysis_in_2.89_ang_of_line": {"hcp": 7, "other": 5}}, "at_the_core": {"ang_from_the_core's_middle": 3.9, "side": "away from the extra half-plane (stretched)", "clean_site's_Voronoi_volume_percent_over_the_crystal's": 4.7, "nearest_atoms": "13 Au at 2.81–3.44 Å", "ang_off_its_site": 0.06, "host_atoms_that_moved_over_0.3_bonds": 0, "Lowdin_charge_e": -0.04, "moment_added_to_the_cell_muB": 0.0, "atoms": ["Zr 0.00 0.00 0.00", "Au -0.19 -2.41 1.44", "Au -0.19 -2.40 -1.51", "Au -0.87 2.35 -1.39", "Au 0.00 0.05 2.87", "Au -0.01 0.05 -2.88", "Au 1.70 2.34 0.04", "Au -0.87 2.35 1.48", "Au 2.62 0.07 1.42", "Au -2.63 0.11 -1.42", "Au 2.62 0.08 -1.47", "Au -2.62 0.10 1.47", "Au 2.15 -2.32 -0.06", "Au -2.54 -2.31 -0.01", "Au 1.72 2.36 -2.86", "Au 1.73 2.36 2.94", "Au -3.51 2.42 0.08", "Au 2.19 -2.36 2.83"]}, "in_the_perfect_crystal": {"nearest_atoms": "12 Au at 2.87–2.89 Å", "ang_off_its_site": 0.0, "host_atoms_that_moved_over_0.3_bonds": 0, "Lowdin_charge_e": -0.11, "moment_added_to_the_cell_muB": 0.0, "atoms": ["Zr 0.00 0.00 0.00", "Au 0.01 0.00 2.87", "Au -0.01 0.00 -2.87", "Au 2.49 0.00 -1.44", "Au -2.49 0.00 1.44", "Au -0.83 2.35 1.44", "Au 0.83 -2.36 -1.44", "Au -1.66 -2.35 0.00", "Au 1.67 2.35 0.00", "Au 2.50 0.00 1.44", "Au -2.50 0.00 -1.44", "Au -0.83 2.36 -1.45", "Au 0.83 -2.36 1.45", "Au -1.68 -2.36 -2.90", "Au 1.68 2.36 2.90", "Au -3.35 2.37 0.00", "Au 1.67 2.36 -2.90", "Au 3.35 -2.37 0.00", "Au -1.67 -2.36 2.90"]}}, "run_times": ["PBEsol relaxation of the host alone in the dipole's cell, with a search for lower electronic states, in our DFT code (630 atoms): 240 s on one H200.", "a search of a defect's sites and shapes, with the learned potential PET-MAD, 2 runs (243 to 630 atoms): 92 to 168 s each on 16 vCPUs (AMD EPYC).", "PBEsol relaxation of the defect in the dipole's cell, with a search for lower electronic states, in our DFT code, 6 runs (630 atoms): 170 to 197 s each on one H100.", "PBEsol single point of the host alone in the dipole's cell, on a finer mesh, in our DFT code (630 atoms): 78 s on one H200.", "PBEsol single point of the defect in the dipole's cell, on a finer mesh, in our DFT code, 3 runs (630 atoms): 135 to 139 s each on one H100.", "r²SCAN single point of the defect in the dipole's cell, with a search for lower electronic states, in our DFT code (630 atoms): 264 s on one H100.", "r²SCAN single point of the host alone in the dipole's cell, with a search for lower electronic states, in our DFT code (630 atoms): 214 s on one H100.", "RPBE single point of the defect in the dipole's cell, with a search for lower electronic states, in our DFT code (630 atoms): 164 s on one H100.", "RPBE single point of the host alone in the dipole's cell, with a search for lower electronic states, in our DFT code (630 atoms): 135 s on one H100.", "PBEsol relaxation of the host alone in the perfect supercell, with a search for lower electronic states, in our DFT code (243 atoms): 644 s on 16 vCPUs (AMD EPYC).", "PBEsol relaxation of the defect in the perfect supercell, with a search for lower electronic states, in our DFT code (243 atoms): 28 s on one H100.", "PBEsol single point of the host alone in the perfect supercell, on a finer mesh, in our DFT code (243 atoms): 26 s on one H100.", "PBEsol single point of the defect in the perfect supercell, on a finer mesh, in our DFT code (243 atoms): 29 s on one H100.", "r²SCAN single point of the defect in the perfect supercell, with a search for lower electronic states, in our DFT code (243 atoms): 49 s on one H100.", "r²SCAN single point of the host alone in the perfect supercell, with a search for lower electronic states, in our DFT code (243 atoms): 846 s on 16 vCPUs (AMD EPYC).", "RPBE single point of the defect in the perfect supercell, with a search for lower electronic states, in our DFT code (243 atoms): 26 s on one H100.", "RPBE single point of the host alone in the perfect supercell, with a search for lower electronic states, in our DFT code (243 atoms): 603 s on 16 vCPUs (AMD EPYC)."]}